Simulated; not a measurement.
{"formula": "Cs3PO3S", "space_group": "P2_1/m", "property": "elastic stiffness", "method": {"name": "r²SCAN, from the stresses under strains of about 1% with the atoms relaxed, at 0 K", "program": "dft", "known_error": "In our tests of r²SCAN on semiconductors and insulators without moments, the bulk modulus was typically 6% from the measured one (167 crystals), and the shear modulus 4%, mostly too high (57)."}, "notes": ["The constants are the independent ones, in Voigt's notation, with x along a and y in the plane of a and b.", "The first three moduli are a polycrystal's, as Hill's means of Reuss's and Voigt's bounds, and they give the sound speeds and the Debye temperature. The hydrostatic bulk modulus is a single crystal's, in the limit of zero pressure. The minimum conductivity is Cahill's estimate of what vibrations alone would carry in the same solid fully disordered, at high temperature, and isn't the crystal's.", "An elastically stable crystal can still have unstable vibrations.", "The remaining notes are on the crystal's structure and ground state.", "The gap in r²SCAN is typically 20 to 30% too narrow, by our tests."], "values": {"bulk_modulus_GPa": 26.2, "shear_modulus_GPa": 13.1, "young_modulus_GPa": 33.8, "poisson_ratio": 0.29, "elastically_stable": true, "elastic_constants_GPa": {"C11": 36.2, "C12": 13.2, "C13": 19.8, "C22": 48.4, "C23": 20.2, "C33": 51.7, "C44": 14.5, "C55": 13.6, "C66": 10.9, "C15": 2.5, "C25": 2.8, "C35": 0.4, "C46": -0.3}, "density_g_per_cm3": 4.26, "hydrostatic_bulk_modulus_GPa": 25.4, "bulk_modulus_bounds_GPa": [25.4, 27.0], "shear_modulus_bounds_GPa": [12.9, 13.3], "universal_anisotropy_index": 0.22, "bulk_over_shear_modulus": 1.99, "young_moduli_along_x_y_z_GPa": [27.6, 39.1, 36.8], "linear_compressibilities_along_x_y_z_per_TPa": [19.6, 12.8, 6.86], "longitudinal_sound_speed_km_per_s": 3.2, "transverse_sound_speed_km_per_s": 1.76, "mean_sound_speed_km_per_s": 1.96, "debye_temperature_K": 200, "minimum_lattice_thermal_conductivity_W_per_m_K": 0.44}, "structure": {"cell": {"a": 6.788, "b": 6.281, "c": 9.423, "beta": 98.58}, "sites": [["Cs", "2e", 0.1808, 0.25, 0.027], ["Cs", "2e", 0.2465, 0.25, 0.5065], ["Cs", "2e", 0.712, 0.25, 0.241], ["P", "2e", 0.8213, 0.25, 0.7081], ["O", "2e", 0.7163, 0.25, 0.5522], ["O", "4f", 0.0515, 0.5485, 0.2578], ["S", "2e", 0.6015, 0.25, 0.8449]], "relaxed_in": "r²SCAN", "starting_structure": "a guess, made by putting other elements into another crystal's structure, and relaxing or resizing it with learned potentials"}, "ground_state": {"method": "r²SCAN", "program": "dft", "energy_above_hull_meV_per_atom": 0, "magnetic_order": "none"}, "run_times": {"this_property": ["r²SCAN relaxation in a fixed cell for the elastic constants, 9 runs (16 atoms, 48 k-points): from 10 s (5 steps) to 28 s (6 steps) on 16 vCPUs (Intel Xeon), summing to 2.5 min."]}}